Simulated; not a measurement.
{"series": "Wet etching of Si(NH₂)₃–NH₂ by HF₂⁻", "what_changes": "the number of explicit waters", "about": "These values are gathered from the members' own records, and the series may have further members that aren't given here. A pair of members is compared in the methods that have both. The methods disagree on it if two put it in opposite orders, each by more than any stated margin, and it's otherwise too close to tell if one is within that margin. Signs are counted likewise. A percentage is null where the mean size is within the margin. Agreement between methods doesn't show that they're right.", "quantities": [{"quantity": "the free-energy barrier at 25 °C, in kJ/mol, as the largest rise from the separate reactants, their complex or an intermediate", "methods_and_checks": ["Each cluster is a free molecule, whose name gives the bond that breaks after a dash, or as atoms 1 and 2 of its SMILES, and one step's rate isn't a film's etch rate. The functionals' values are def2-TZVPD single points by PySCF 2.15.1, in SMD water unless another continuum is named, on B3LYP-D4's structures, which a learned potential proposed, and with B3LYP-D4's vibrations. Any CCSD(T) is Psi4 1.11's DLPNO, with MP2's correction to the basis limit and ωB97M-V's solvation. The separate reactants are the cluster alone, and the etchant with its waters, each at 1 mol/L but for water, which is pure. Every method's barrier is along the path whose top is the lowest found by ωB97M-V, though it may start from a minimum beside that path, and every method's highest free energy is on that same path, which needn't be the lowest by the other methods. These calculations missed their check against measurements. ωB97M-V's barriers are 13 kJ/mol (17%) off on average for molecules in water, and order 49 of 53 clearly different pairs rightly, but its differences are about as far off as the measured ones are large. Against films' etch rates it's 27 kJ/mol (30%) off for Si, Ge and their compounds, and 44 (54%) too low for metals' oxides. It orders only 24 of 35 clear pairs of films rightly, and wrongly makes nitride faster than silica in dilute HF, and Ge slower than Si in H₂O₂.", {"for": ["no further water molecules", "1 further water molecule"], "about": "The continuum alone hydrates a small ion too weakly, so with few waters the separate reactants lie too high, by tens of kJ/mol where there are none, and the levels above them are too low. The barrier can still be much higher, with so little water to carry a proton or hydrate the group that leaves."}], "members": [{"member": "no further water molecules", "note": "Associative.", "ωB97M-V": 67.2, "PBE0-D3(BJ)": 72.7, "r²SCAN-D4": 66.6, "LC-ωPBE-D3(BJ)": 70.3, "CCSD(T)": 72.9, "ωB97M-V in C-PCM": 72.8}, {"member": "1 further water molecule", "note": "Associative.", "ωB97M-V": 56.4, "PBE0-D3(BJ)": 61.2, "r²SCAN-D4": 51.6, "LC-ωPBE-D3(BJ)": 59.8, "CCSD(T)": 63.4, "ωB97M-V in C-PCM": 66.7}, {"member": "2 further water molecules", "note": "Associative.", "ωB97M-V": 51.8, "PBE0-D3(BJ)": 55.9, "r²SCAN-D4": 45.4, "LC-ωPBE-D3(BJ)": 54.0, "CCSD(T)": 59.6, "ωB97M-V in C-PCM": 62.7}, {"member": "3 further water molecules", "note": "Associative.", "ωB97M-V": 41.7, "PBE0-D3(BJ)": 41.7, "r²SCAN-D4": 31.6, "LC-ωPBE-D3(BJ)": 42.9, "CCSD(T)": 50.6, "ωB97M-V in C-PCM": 55.3}, {"member": "4 further water molecules", "note": "Associative.", "ωB97M-V": 39.5, "PBE0-D3(BJ)": 37.7, "r²SCAN-D4": 29.0, "LC-ωPBE-D3(BJ)": 38.6, "ωB97M-V in C-PCM": 54.9}, {"member": "6 further water molecules", "note": "Associative.", "ωB97M-V": 22.7, "PBE0-D3(BJ)": 27.4, "r²SCAN-D4": 26.4, "LC-ωPBE-D3(BJ)": 28.8, "ωB97M-V in C-PCM": 39.9}], "agreement": {"margin": 4.0, "all methods": {"on_each_member's_sign": {"agree": 6, "disagree": 0}, "on_each_pair's_order": {"agree": 12, "disagree": 0, "too_close_to_tell": 3}}, "PBE0-D3(BJ) against ωB97M-V": {"on_each_member's_sign": {"agree": 6, "disagree": 0}, "on_each_pair's_order": {"agree": 14, "disagree": 0, "too_close_to_tell": 1}, "mean_difference": 2.88, "mean_absolute_difference_as_percent_of_the_mean_size": 7.5, "mean_absolute_difference_in_changes_between_members_as_percent_of_their_mean_size": 18.2}, "r²SCAN-D4 against ωB97M-V": {"on_each_member's_sign": {"agree": 6, "disagree": 0}, "on_each_pair's_order": {"agree": 13, "disagree": 0, "too_close_to_tell": 2}, "mean_difference": -4.78, "mean_absolute_difference_as_percent_of_the_mean_size": 12.9, "mean_absolute_difference_in_changes_between_members_as_percent_of_their_mean_size": 35.7}, "LC-ωPBE-D3(BJ) against ωB97M-V": {"on_each_member's_sign": {"agree": 6, "disagree": 0}, "on_each_pair's_order": {"agree": 14, "disagree": 0, "too_close_to_tell": 1}, "mean_difference": 2.52, "mean_absolute_difference_as_percent_of_the_mean_size": 6.1, "mean_absolute_difference_in_changes_between_members_as_percent_of_their_mean_size": 15.0}, "ωB97M-V in C-PCM against ωB97M-V": {"on_each_member's_sign": {"agree": 6, "disagree": 0}, "on_each_pair's_order": {"agree": 13, "disagree": 0, "too_close_to_tell": 2}, "mean_difference": 12.2, "mean_absolute_difference_as_percent_of_the_mean_size": 26.1, "mean_absolute_difference_in_changes_between_members_as_percent_of_their_mean_size": 26.8}, "CCSD(T) against ωB97M-V": {"on_each_member's_sign": {"agree": 4, "disagree": 0}, "on_each_pair's_order": {"agree": 5, "disagree": 0, "too_close_to_tell": 1}, "mean_difference": 7.35, "mean_absolute_difference_as_percent_of_the_mean_size": 13.5, "mean_absolute_difference_in_changes_between_members_as_percent_of_their_mean_size": 12.8}}}, {"quantity": "the path's highest free energy above the separate reactants at 25 °C, in kJ/mol", "methods_and_checks": ["Each cluster is a free molecule, whose name gives the bond that breaks after a dash, or as atoms 1 and 2 of its SMILES, and one step's rate isn't a film's etch rate. The functionals' values are def2-TZVPD single points by PySCF 2.15.1, in SMD water unless another continuum is named, on B3LYP-D4's structures, which a learned potential proposed, and with B3LYP-D4's vibrations. Any CCSD(T) is Psi4 1.11's DLPNO, with MP2's correction to the basis limit and ωB97M-V's solvation. The separate reactants are the cluster alone, and the etchant with its waters, each at 1 mol/L but for water, which is pure. Every method's barrier is along the path whose top is the lowest found by ωB97M-V, though it may start from a minimum beside that path, and every method's highest free energy is on that same path, which needn't be the lowest by the other methods. These calculations missed their check against measurements. ωB97M-V's barriers are 13 kJ/mol (17%) off on average for molecules in water, and order 49 of 53 clearly different pairs rightly, but its differences are about as far off as the measured ones are large. Against films' etch rates it's 27 kJ/mol (30%) off for Si, Ge and their compounds, and 44 (54%) too low for metals' oxides. It orders only 24 of 35 clear pairs of films rightly, and wrongly makes nitride faster than silica in dilute HF, and Ge slower than Si in H₂O₂.", {"for": ["no further water molecules", "1 further water molecule"], "about": "The continuum alone hydrates a small ion too weakly, so with few waters the separate reactants lie too high, by tens of kJ/mol where there are none, and the levels above them are too low. The barrier can still be much higher, with so little water to carry a proton or hydrate the group that leaves."}], "members": [{"member": "no further water molecules", "ωB97M-V": 67.2, "PBE0-D3(BJ)": 72.7, "r²SCAN-D4": 66.6, "LC-ωPBE-D3(BJ)": 70.3, "CCSD(T)": 72.9, "ωB97M-V in C-PCM": 72.8}, {"member": "1 further water molecule", "ωB97M-V": 56.4, "PBE0-D3(BJ)": 61.2, "r²SCAN-D4": 51.6, "LC-ωPBE-D3(BJ)": 59.8, "CCSD(T)": 63.4, "ωB97M-V in C-PCM": 66.7}, {"member": "2 further water molecules", "ωB97M-V": 51.8, "PBE0-D3(BJ)": 55.9, "r²SCAN-D4": 45.4, "LC-ωPBE-D3(BJ)": 54.0, "CCSD(T)": 59.6, "ωB97M-V in C-PCM": 62.7}, {"member": "3 further water molecules", "ωB97M-V": 41.7, "PBE0-D3(BJ)": 41.7, "r²SCAN-D4": 31.6, "LC-ωPBE-D3(BJ)": 42.9, "CCSD(T)": 50.6, "ωB97M-V in C-PCM": 55.3}, {"member": "4 further water molecules", "ωB97M-V": 39.5, "PBE0-D3(BJ)": 37.7, "r²SCAN-D4": 29.0, "LC-ωPBE-D3(BJ)": 38.6, "ωB97M-V in C-PCM": 54.9}, {"member": "6 further water molecules", "ωB97M-V": 20.3, "PBE0-D3(BJ)": 17.8, "r²SCAN-D4": 14.2, "LC-ωPBE-D3(BJ)": 15.7, "ωB97M-V in C-PCM": 39.9}], "agreement": {"margin": 4.0, "all methods": {"on_each_member's_sign": {"agree": 6, "disagree": 0}, "on_each_pair's_order": {"agree": 13, "disagree": 0, "too_close_to_tell": 2}}, "PBE0-D3(BJ) against ωB97M-V": {"on_each_member's_sign": {"agree": 6, "disagree": 0}, "on_each_pair's_order": {"agree": 14, "disagree": 0, "too_close_to_tell": 1}, "mean_difference": 1.68, "mean_absolute_difference_as_percent_of_the_mean_size": 6.8, "mean_absolute_difference_in_changes_between_members_as_percent_of_their_mean_size": 21.6}, "r²SCAN-D4 against ωB97M-V": {"on_each_member's_sign": {"agree": 6, "disagree": 0}, "on_each_pair's_order": {"agree": 14, "disagree": 0, "too_close_to_tell": 1}, "mean_difference": -6.42, "mean_absolute_difference_as_percent_of_the_mean_size": 13.9, "mean_absolute_difference_in_changes_between_members_as_percent_of_their_mean_size": 22.2}, "LC-ωPBE-D3(BJ) against ωB97M-V": {"on_each_member's_sign": {"agree": 6, "disagree": 0}, "on_each_pair's_order": {"agree": 14, "disagree": 0, "too_close_to_tell": 1}, "mean_difference": 0.733, "mean_absolute_difference_as_percent_of_the_mean_size": 5.6, "mean_absolute_difference_in_changes_between_members_as_percent_of_their_mean_size": 17.9}, "ωB97M-V in C-PCM against ωB97M-V": {"on_each_member's_sign": {"agree": 6, "disagree": 0}, "on_each_pair's_order": {"agree": 13, "disagree": 0, "too_close_to_tell": 2}, "mean_difference": 12.6, "mean_absolute_difference_as_percent_of_the_mean_size": 27.2, "mean_absolute_difference_in_changes_between_members_as_percent_of_their_mean_size": 29.8}, "CCSD(T) against ωB97M-V": {"on_each_member's_sign": {"agree": 4, "disagree": 0}, "on_each_pair's_order": {"agree": 5, "disagree": 0, "too_close_to_tell": 1}, "mean_difference": 7.35, "mean_absolute_difference_as_percent_of_the_mean_size": 13.5, "mean_absolute_difference_in_changes_between_members_as_percent_of_their_mean_size": 12.8}}}]}